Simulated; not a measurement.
{"title": "O dissolved in W, between its sites and at its vacancies", "series": ["Light impurities in W, at vacancies", "Light impurities in W, between the sites", "O in elemental metals, at vacancies", "O in elemental metals, between the sites"], "method": "Plane-wave PAW DFT in VASP 6.6.1, in a neutral periodic cell of the ideal crystal, of fixed size, with no spin–orbit coupling. The supercells have no spin, though PBEsol tested the guest's main structures for a moment. The learned potentials PET-MAD-S 1.6 and PET-OMAD-S 1.0 proposed structures and shaped the optimiser's steps, and give none of the values. r²SCAN relaxed them with quicker settings: a coarse 2×2×2 k-mesh, a smearing of 0.2 eV, a cutoff of 400 eV, and softer PAW datasets, some with fewer semicore shells. Those also gave the guest's force constants, by central differences with the host held still. Its final energies are single points at 500 eV, with the recommended or harder datasets, on a 5×5×5 mesh in the coarse mesh's density (Harris's energy), extrapolated from a smearing of 0.1 eV to none. For those each structure was given any symmetry that it had within 0.1 Å, and stretched to those datasets' lattice, which was relaxed at 800 eV. r²SCAN+rVV10, PBEsol and RPBE gave single points at those structures on the coarse mesh, stretched to each one's own lattice (for r²SCAN+rVV10 only to first order, by the pressure), and take r²SCAN's correction for the mesh and its force constants. Each relaxed its own gases and elements.", "search": "Each potential relaxed the guest from starts all over the crystal and within 2.8 Å of each vacancy, and shook the lowest forms. r²SCAN screened the unlike low ones by single points, and relaxed the likeliest. A lower form can be missed, and the guest meets no other defect or guest. Twenty random cases were searched again, harder and from another seed but with the same potentials. They gave no lower interstitial, and one trap that was 0.04 eV lower. ", "definitions": "A solution energy is that of putting one guest atom in the crystal, in the lowest form found, and is positive where that costs energy. It's static unless it has the zero-point energies, of the guest and the gas alone. At a vacancy the guest may take the empty site or lie beside it, and the removed atom joins the host. A binding energy is that gained when an interstitial guest meets a vacancy that is already there. A solubility is the guests per host atom in equilibrium with 1 bar of each named gas, for an ideal gas and guests that don't meet. Above about −2 it only says how far the guest's activity must fall for the solution to be dilute, and any compound that the guest forms with the host would cap it. Values at a temperature count the guest's own harmonic vibrations and its equivalent places, but not the host's vibrations, expansion, melting or changes of phase, which can be worth a decade or two. A relaxation volume is the defect's swelling of the crystal at a fixed shape: the rise in the cell's pressure times its volume, over the bulk modulus for an even scaling of the perfect crystal. A free crystal's can differ much where the crystal is anisotropic or its atoms shift under pressure, and a small one even in sign. The strain energy is roughly what the even swelling would release, and hasn't been taken off.", "known_errors": "The main method was set against measurements of B, C, N or O in metals, few of which are the metals of chips: 4 heats of solution were off by 35% on average (0.32 eV, at worst 0.76, and 1 too high), and their changes between hosts by 29%, with the right sign in 3 of the 3 large ones; 3 heats of solution under −2 eV were off by 3% on average (0.18 eV, at worst 0.25, and 2 too high), and their changes between hosts by 15%, with the right sign in 2 of the 2 large ones; 3 solubilities were off by 1.6 decades on average (at worst 1.6, and 1 too high). That missed our marks for the heats of solution. Any other quantity here is unchecked. In tests, a still finer mesh moved solution and binding energies by up to 0.07 eV (6%) in eight cases, harder datasets at 600 eV by up to 0.04 eV (1%) in six, and a self-consistent density moved five solution energies by up to 0.03 eV (1%). Seventeen metals' vacancies were within 3% of a second program's. The fine mesh's own correction can be 0.6 eV (20 to 60%), so the other methods, which borrow it, aren't wholly independent. The cell's size wasn't tested. Relaxation volumes come from the coarse mesh, and were up to 12% off for five interstitials, and probably about 20% for copper's vacancy, though one doubtful test gave 50%.", "host": {"name": "W", "structure": "body-centred cubic", "space_group": "Im-3m (229)", "r²SCAN lattice constants, Å": [3.173, 3.173, 3.173], "r²SCAN bulk modulus, under a uniform stretch with no relaxation, GPa": 321, "supercell": "108 sites, about 13 Å or more from their images"}, "forms": {"as an interstitial": {"solution energy, eV": {"from O₂ gas": {"static": {"r²SCAN": 0.88, "r²SCAN+rVV10": 0.81, "PBEsol": 0.66, "RPBE": 1.21}, "with zero-point energies": {"r²SCAN": 0.94, "r²SCAN+rVV10": 0.87, "PBEsol": 0.73, "RPBE": 1.28}}, "from H₂O, leaving H₂": {"static": {"r²SCAN": 3.36, "r²SCAN+rVV10": 3.29, "PBEsol": 3.3, "RPBE": 3.57}, "with zero-point energies": {"r²SCAN": 3.18, "r²SCAN+rVV10": 3.11, "PBEsol": 3.12, "RPBE": 3.4}}}, "agreement": "r²SCAN, r²SCAN+rVV10, PBEsol and RPBE put the static solution energy from O₂ gas from 0.66 to 1.21 eV, a spread of 62% of r²SCAN's value.", "log₁₀ of the solubility in this form": {"under O₂": {"100 °C": {"r²SCAN": -16.6, "r²SCAN+rVV10": -15.6, "PBEsol": -13.7, "RPBE": -21.1}, "400 °C": {"r²SCAN": -11.1, "r²SCAN+rVV10": -10.5, "PBEsol": -9.5, "RPBE": -13.6}, "800 °C": {"r²SCAN": -8.5, "r²SCAN+rVV10": -8.1, "PBEsol": -7.5, "RPBE": -10.0}}, "under H₂O and H₂": {"100 °C": {"r²SCAN": -44.8, "r²SCAN+rVV10": -43.9, "PBEsol": -44.1, "RPBE": -47.8}, "400 °C": {"r²SCAN": -25.6, "r²SCAN+rVV10": -25.1, "PBEsol": -25.2, "RPBE": -27.3}, "800 °C": {"r²SCAN": -16.5, "r²SCAN+rVV10": -16.2, "PBEsol": -16.3, "RPBE": -17.6}}}, "r²SCAN's lowest form": {"form": "The guest lies 1.74 Å from the nearest site, which is one of W.", "guest's nearest atoms' distances, Å": {"W": [1.95, 1.95, 1.98, 1.98]}, "guest's Bader charge, e": -1.27, "guest's Bader volume, Å³": 7.5, "quanta of the guest's vibrations, meV": [53, 84, 97], "relaxation volume, Å³": 9.4, "strain energy of the fixed cell, eV": 0.05, "atoms around the guest (x y z from it, Å)": "W -1.79 0.00 0.77; W 1.79 0.00 0.77; W 0.00 -1.74 -0.94; W 0.00 1.74 -0.94; W 0.00 1.61 2.35; W 0.00 -1.61 2.35; W 1.61 0.00 -2.51; W -1.61 0.00 -2.51"}}, "at a vacancy": {"lone vacancy's formation energy, eV": {"r²SCAN": 3.56, "r²SCAN+rVV10": 3.71, "PBEsol": 3.41, "RPBE": 3.23}, "solution energy, with the making of the vacancy, eV": {"from O₂ gas": {"static": {"r²SCAN": 1.13, "r²SCAN+rVV10": 1.11, "PBEsol": 0.91, "RPBE": 1.38}, "with zero-point energies": {"r²SCAN": 1.15, "r²SCAN+rVV10": 1.13, "PBEsol": 0.93, "RPBE": 1.4}}, "from H₂O, leaving H₂": {"static": {"r²SCAN": 3.61, "r²SCAN+rVV10": 3.6, "PBEsol": 3.54, "RPBE": 3.74}, "with zero-point energies": {"r²SCAN": 3.38, "r²SCAN+rVV10": 3.36, "PBEsol": 3.32, "RPBE": 3.52}}}, "binding energy, eV": {"static": {"r²SCAN": 3.31, "r²SCAN+rVV10": 3.41, "PBEsol": 3.17, "RPBE": 3.06}, "with zero-point energies": {"r²SCAN": 3.36, "r²SCAN+rVV10": 3.45, "PBEsol": 3.21, "RPBE": 3.1}}, "agreement": "r²SCAN, r²SCAN+rVV10, PBEsol and RPBE put the static binding energy from 3.06 to 3.41 eV, a spread of 11% of r²SCAN's value.", "log₁₀ of the vacancies per host atom that would trap half of the guests": {"100 °C": {"r²SCAN": -45.5, "r²SCAN+rVV10": -46.8, "PBEsol": -43.6, "RPBE": -42.1}, "400 °C": {"r²SCAN": -25.5, "r²SCAN+rVV10": -26.2, "PBEsol": -24.4, "RPBE": -23.6}, "800 °C": {"r²SCAN": -16.2, "r²SCAN+rVV10": -16.6, "PBEsol": -15.5, "RPBE": -15.0}}, "log₁₀ of the solubility in this form, with vacancies in equilibrium": {"under O₂": {"100 °C": {"r²SCAN": -19.2, "r²SCAN+rVV10": -18.9, "PBEsol": -16.2, "RPBE": -22.6}, "400 °C": {"r²SCAN": -12.3, "r²SCAN+rVV10": -12.1, "PBEsol": -10.6, "RPBE": -14.2}, "800 °C": {"r²SCAN": -9.0, "r²SCAN+rVV10": -8.9, "PBEsol": -8.0, "RPBE": -10.2}}, "under H₂O and H₂": {"100 °C": {"r²SCAN": -47.4, "r²SCAN+rVV10": -47.2, "PBEsol": -46.5, "RPBE": -49.3}, "400 °C": {"r²SCAN": -26.8, "r²SCAN+rVV10": -26.7, "PBEsol": -26.3, "RPBE": -27.8}, "800 °C": {"r²SCAN": -17.1, "r²SCAN+rVV10": -17.0, "PBEsol": -16.8, "RPBE": -17.7}}}, "in r²SCAN": {"form": "The guest lies 1.27 Å from the nearest site, which is one of W. Site with no atom of its own within 0.7 Å: W (1.3 Å from the guest).", "guest's nearest atoms' distances, Å": {"W": [2.06, 2.22, 2.22, 2.22, 2.22]}, "guest's Bader charge, e": -1.22, "guest's Bader volume, Å³": 9.5, "quanta of the guest's vibrations, meV": [41, 41, 63], "relaxation volume, Å³": -3.4, "strain energy of the fixed cell, eV": 0.01, "atoms around the guest (x y z from it, Å)": "W -2.06 0.00 0.00; W -0.27 -1.56 -1.56; W -0.27 1.56 1.56; W -0.27 -1.56 1.56; W -0.27 1.56 -1.56; W 1.30 -3.18 0.00; W 1.30 0.00 3.18; W 1.30 0.00 -3.18; W 1.30 3.18 0.00"}}}, "run_times": ["a perfect crystal, relaxed in r²SCAN in VASP, 3 runs (1 atoms): 56 to 120 s each on 32 vCPUs (AMD EPYC).", "a perfect crystal, relaxed in PBEsol in VASP, 2 runs (1 atoms): 42 to 55 s each on 32 vCPUs (AMD EPYC).", "a perfect crystal, relaxed in RPBE in VASP, 2 runs (1 atoms): 82 to 168 s each on 32 vCPUs (AMD EPYC, Intel Xeon).", "a perfect crystal, relaxed in r²SCAN+rVV10 in VASP, 2 runs (1 atoms): 68 to 73 s each on 32 vCPUs (AMD EPYC).", "a reference gas, relaxed in r²SCAN in VASP, with its vibrations, 3 runs (2 to 3 atoms): 197 to 478 s each on 16 vCPUs (AMD EPYC).", "a reference gas, relaxed in PBEsol in VASP, with its vibrations, 3 runs (2 to 3 atoms): 195 to 297 s each on 16 vCPUs (AMD EPYC, Intel Xeon).", "a reference gas, relaxed in RPBE in VASP, with its vibrations, 3 runs (2 to 3 atoms): 90 to 297 s each on 16 vCPUs (AMD EPYC, Intel Xeon).", "a reference gas, relaxed in r²SCAN+rVV10 in VASP, with its vibrations, 3 runs (2 to 3 atoms): 550 to 1,077 s each on 16 vCPUs (AMD EPYC).", "single points in r²SCAN and r²SCAN+rVV10 in VASP, with Bader charges by critic2, and r²SCAN's levels on the fine mesh, 5 runs (107 to 109 atoms): 2,873 to 10,052 s each on 32 vCPUs (AMD EPYC, Intel Xeon).", "a PBEsol single point in VASP, on the coarse mesh, 5 runs (107 to 109 atoms): 951 to 1,577 s each on 16 vCPUs (AMD EPYC, Intel Xeon).", "a RPBE single point in VASP, on the coarse mesh, 5 runs (107 to 109 atoms): 1,051 to 2,020 s each on 16 vCPUs (AMD EPYC, Intel Xeon).", "a search for forms and paths with the learned potential PET-MAD-S 1.6, which only proposes structures (109 atoms): 8,801 s on 8 vCPUs (AMD EPYC).", "a search for forms and paths with the learned potential PET-OMAD-S 1.0, which only proposes structures (109 atoms): 444 s on 8 vCPUs (AMD EPYC).", "the choice of the next runs, with any further paths from the learned potential PET-MAD-S 1.6, 4 runs: 2 to 4 s each on 4 vCPUs (AMD EPYC, Intel Xeon).", "a r²SCAN single point in VASP, to screen a proposed structure, 8 runs (107 to 109 atoms): 1,047 to 1,795 s each on 16 vCPUs (AMD EPYC).", "a r²SCAN relaxation in VASP, with the guest's force constants, 4 runs (108 to 109 atoms): 5,597 to 8,142 s each on 32 vCPUs (AMD EPYC, Intel Xeon).", "a r²SCAN search for a saddle in VASP, with the guest's force constants and a descent to its ends, 2 runs (109 atoms): 5,420 to 6,379 s each on 32 vCPUs (AMD EPYC).", "a r²SCAN search for a saddle in VASP, from an elastic band, with the guest's force constants and a descent to its ends (109 atoms): 8,006 s on 32 vCPUs (Intel Xeon).", "PBEsol single points in VASP, with and without spin, 3 runs (108 to 109 atoms): 3,133 to 4,469 s each on 16 vCPUs (AMD EPYC).", "a search for single sites' forms with the learned potential PET-MAD-S 1.6, which only proposes structures (107 atoms): 116 s on 4 vCPUs (AMD EPYC).", "a search for single sites' forms with the learned potential PET-OMat-S 1.0, which only proposes structures (107 atoms): 89 s on 4 vCPUs (AMD EPYC).", "a r²SCAN relaxation in VASP (107 atoms): 1,714 s on 32 vCPUs (AMD EPYC).", "a search for the guest's forms at a vacancy with the learned potential PET-MAD-S 1.6, which only proposes structures (108 atoms): 247 s on 8 vCPUs (AMD EPYC).", "a search for the guest's forms at a vacancy with the learned potential PET-OMAD-S 1.0, which only proposes structures (108 atoms): 128 s on 8 vCPUs (AMD EPYC)."]}